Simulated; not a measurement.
{"material": "amorphous As₃₃Si₁₅Ge₆Se₄₆", "family": "chalcogenide glasses", "design": {"Ge": 6, "As": 33, "Sb": 0, "Si": 15, "Ga": 0, "chalcogens": {"Se": 100}}, "nominal_atomic_percent": {"As": 33, "Si": 15, "Ge": 6, "Se": 46.0}, "method": "One small cell of this glass, which a learned potential quenched from the melt. r²SCAN-D3 in the DFT code relaxed the atoms without spin, in a cell whose volume the potential had set, and HSE06 was run on the result. A gap lies between a cell's highest filled and lowest empty levels at Γ. The gap without tail states leaves about four orbitals per hundred atoms out of each band. The formation energy is from the elements' crystals, with no correction. The quench is many orders of magnitude faster than any real melt's, and the glass has no hydrogen or pores, so a deposited film may be denser or lighter. This composition may crystallise or unmix when it is really melted. In tests r²SCAN-D3 lowered the potential's resting cells by 20 to 75 meV/atom, so the potential's structures are approximate.", "check_against_measurements": "None of these values has been checked against measurements.", "atoms_in_the_cell": {"As": 26, "Ge": 5, "Se": 36, "Si": 12}, "shows_crystalline_order": false, "formation_energy_ev_per_atom": -0.144, "r2scan_gap_ev": 0.898, "r2scan_gap_without_tail_states_ev": 1.638, "hse06_gap_ev": 1.208, "hse06_gap_without_tail_states_ev": 2.108, "relaxation": {"converged": true, "steps": 26, "energy_change_ev": -3.328, "largest_force_left_ev_per_angstrom": 0.028}, "structure_from_the_learned_potential": {"cubic_cell_side_angstrom": 13.368, "positions_angstrom": {"As": [[4.791, 9.037, 9.571], [6.365, 12.151, 10.575], [2.794, 11.834, 10.498], [9.08, 10.134, 2.827], [7.384, 1.637, 7.007], [6.107, 8.533, 5.194], [6.661, 3.017, 1.962], [7.725, 0.412, 4.82], [3.893, 0.658, 11.047], [5.666, 0.769, 1.574], [0.052, 2.427, 8.243], [12.617, 5.21, 5.549], [10.887, 9.205, 1.351], [0.268, 5.756, 10.575], [4.218, 2.063, 9.049], [5.878, 11.864, 8.152], [6.382, 2.945, 9.842], [5.108, 0.665, 7.24], [12.006, 0.325, 10.234], [3.595, 10.872, 8.35], [0.854, 4.714, 7.388], [0.569, 7.29, 5.067], [5.376, 0.659, 4.05], [12.265, 5.784, 12.672], [11.488, 6.348, 9.448], [4.668, 10.551, 11.494]], "Ge": [[8.524, 2.234, 3.38], [2.165, 12.618, 2.609], [2.969, 3.47, 13.123], [5.829, 5.189, 9.086], [11.0, 3.826, 11.853]], "Se": [[11.727, 11.553, 11.307], [8.215, 10.568, 10.555], [10.628, 7.143, 11.571], [1.432, 0.681, 7.19], [9.66, 0.655, 9.799], [6.467, 5.625, 6.837], [7.202, 6.21, 0.844], [7.306, 10.017, 1.153], [1.924, 1.987, 11.426], [10.641, 4.078, 9.517], [3.769, 11.091, 1.473], [3.856, 7.068, 12.74], [0.176, 12.175, 1.169], [1.105, 8.572, 1.413], [12.083, 1.684, 12.435], [8.907, 3.411, 12.913], [11.618, 2.057, 6.7], [8.829, 12.935, 13.313], [0.482, 1.875, 3.66], [12.27, 8.909, 5.64], [5.772, 10.869, 4.686], [4.558, 7.85, 3.158], [7.01, 6.627, 10.58], [1.076, 8.047, 10.569], [11.174, 7.042, 2.421], [8.182, 7.976, 3.901], [2.601, 4.121, 5.792], [5.456, 3.611, 12.161], [11.991, 12.332, 4.995], [3.468, 5.542, 9.269], [5.325, 3.262, 4.139], [3.393, 1.423, 1.353], [2.194, 10.727, 4.904], [8.964, 4.109, 4.782], [10.576, 1.623, 2.366], [1.172, 5.067, 2.265]], "Si": [[3.993, 10.129, 3.47], [13.288, 10.539, 4.412], [9.577, 12.257, 11.242], [5.807, 5.926, 12.393], [12.986, 10.183, 2.11], [3.287, 7.45, 10.523], [10.006, 1.52, 0.171], [13.187, 0.832, 5.593], [6.979, 3.657, 5.808], [0.882, 4.029, 4.291], [0.069, 7.039, 2.734], [6.682, 8.051, 2.082]]}}, "structure_relaxed_by_dft": {"cubic_cell_side_angstrom": 13.368, "positions_angstrom": {"As": [[5.065, 8.711, 9.497], [6.694, 11.84, 10.406], [3.261, 11.248, 10.9], [8.807, 10.357, 3.114], [7.29, 1.424, 7.62], [6.428, 8.627, 5.861], [6.631, 2.729, 2.349], [8.306, 12.727, 4.226], [4.09, 0.161, 11.391], [5.608, 0.538, 1.76], [0.722, 3.035, 8.146], [12.341, 5.492, 5.592], [10.614, 10.094, 1.346], [0.125, 5.915, 10.173], [4.215, 1.484, 9.301], [5.972, 11.48, 8.067], [6.479, 2.319, 9.79], [5.135, 0.285, 7.311], [12.319, 0.673, 10.153], [3.724, 10.588, 8.538], [1.029, 5.325, 7.036], [0.117, 7.564, 4.835], [5.937, 13.093, 4.127], [12.213, 6.231, 12.362], [11.402, 6.76, 9.14], [5.355, 10.1, 11.543]], "Ge": [[8.606, 1.629, 3.303], [1.961, 12.949, 2.771], [2.683, 3.027, 0.005], [5.979, 4.669, 9.249], [10.898, 4.233, 11.62]], "Se": [[12.183, 11.854, 11.097], [8.751, 10.55, 10.306], [10.759, 7.764, 11.258], [1.975, 1.442, 6.81], [10.029, 0.71, 9.492], [7.095, 5.268, 7.209], [6.683, 6.036, 1.16], [7.067, 9.96, 1.45], [1.992, 1.164, 11.905], [10.451, 4.54, 9.305], [3.504, 11.324, 1.672], [3.518, 6.872, 12.576], [0.115, 12.63, 1.049], [0.75, 8.953, 1.376], [12.162, 2.182, 12.319], [8.835, 3.43, 12.493], [12.015, 2.409, 7.043], [9.159, 12.997, 13.027], [0.185, 2.238, 3.572], [11.873, 9.276, 5.398], [5.399, 10.54, 4.901], [4.015, 7.835, 2.811], [6.883, 6.145, 10.914], [1.306, 8.012, 10.031], [10.715, 7.692, 1.859], [7.586, 7.536, 4.146], [2.459, 4.873, 5.154], [5.032, 3.387, 12.507], [12.323, 12.623, 5.583], [3.623, 5.246, 9.044], [5.538, 3.14, 4.5], [3.424, 1.598, 2.071], [2.07, 10.389, 5.129], [9.227, 3.193, 5.026], [10.656, 1.9, 2.096], [0.322, 5.294, 1.96]], "Si": [[3.631, 9.999, 3.457], [13.257, 10.849, 4.432], [9.945, 12.332, 10.966], [5.431, 5.626, 12.635], [12.834, 10.756, 2.112], [3.424, 7.173, 10.295], [10.066, 1.697, 13.317], [0.035, 1.26, 5.639], [7.199, 3.253, 6.077], [0.482, 4.444, 4.091], [12.899, 7.396, 2.529], [6.247, 7.978, 2.322]]}}, "run_times": ["a learned potential's quench at 0.5 K/ps in LAMMPS, 4 melts to a run, 4 runs (400 atoms): 5,182 to 5,330 s each on 4 vCPUs (AMD EPYC).", "a learned potential's quench of 6 small cells in LAMMPS (80 atoms): 147 s on 4 vCPUs (AMD EPYC).", "r²SCAN-D3 relaxation, 6 runs (78 to 80 atoms): 106 to 238 s each on 16 vCPUs (AMD EPYC, Intel Xeon).", "r²SCAN-D3 single point, 6 runs (78 to 80 atoms): 13 to 23 s each on 16 vCPUs (AMD EPYC, Intel Xeon).", "HSE06 single point, 6 runs (78 to 80 atoms): 27 to 41 s each on 16 vCPUs (AMD EPYC)."]}